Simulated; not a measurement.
{"formula": "Zr4NiBi2", "space_group": "I4/mcm", "property": "orbital make-up of the electronic states", "method": {"name": "r²SCAN, with Löwdin's projections of the states", "program": "our DFT code", "known_error": "In our tests on 61 crystals, our DFT code and VASP agreed within 0.05 eV on a centre and 1 point on a share nine times in ten, but another choice of orbitals often changes a share by 10 to 60% of itself, and typically moves a centre by 0.1 eV, or by 0.3 for an early metal's d and 0.7 for a metal's p."}, "notes": ["Our DFT code projects the states on free atoms' orbitals, made orthogonal by Löwdin's method, and our own script averages over energy, so counts and shares are approximate.", "A shell's centre is the mean energy of the middle 80% of its filled states, over all its element's atoms, and its marks are the means around their 10% and 90% points. Its count includes its share of the bonds, so a formally empty shell has one too.", "Energies are from the Fermi level, and states are counted down to −12 eV, or −17 for Zr 4d, Bi 6s and Bi 6p. A shell may have gaps between its marks, so its centre is a mean and needn't be a level. Weight in a distant band can pull a mark far out, and the centre too.", "Densities of states are of both spins, and are converged to about 5%, except beside narrow peaks and in dips. Those at the Fermi level are averaged over about 0.1 eV, so beside a steep edge they take in its tail.", "The rest of the states lies in shells that aren't named, such as most elements' outer s, or in no orbital, as between the atoms. Most metals' empty p shells aren't projected on, so their neighbours' counts and shares take in part of that weight.", "These states are calculated without spin–orbit coupling, which would split Bi 6p."], "values": {"filled_shells": {"Zr 4d": {"electrons_per_atom": 3.1, "centre_eV": -1.78, "lower_mark_eV": -4.3, "upper_mark_eV": -0.3}, "Ni 3d": {"electrons_per_atom": 8.7, "centre_eV": -2.67, "lower_mark_eV": -3.4, "upper_mark_eV": -1.6}, "Bi 6s": {"electrons_per_atom": 1.7, "centre_eV": -11.27, "lower_mark_eV": -11.7, "upper_mark_eV": -8.6}, "Bi 6p": {"electrons_per_atom": 3.6, "centre_eV": -2.89, "lower_mark_eV": -4.5, "upper_mark_eV": -1.1}}, "states_at_the_fermi_level_per_eV_per_atom": 0.84, "mean_states_per_eV_per_atom_in_ranges_from_the_fermi_level": {"−1.5 to 0 eV": 0.89, "−0.3 to 0 eV": 0.69, "0 to 0.3 eV": 1.05, "0 to 1.5 eV": 0.82}, "shares_at_the_fermi_level_percent": {"Zr 4d": 80, "Ni 3d": 10, "Bi 6p": 4, "the rest": 5}, "states_at_the_fermi_level_per_eV_per_atom_of_its_element": {"Zr 4d": 1.18, "Ni 3d": 0.58, "Bi 6s": 0.009, "Bi 6p": 0.13}}, "structure": {"cell": {"a": 11.217, "c": 5.139}, "sites": [["Zr", "16k", 0.0821, 0.1998, 0], ["Ni", "4a", 0, 0, 0.25], ["Bi", "8h", 0.1417, 0.6417, 0]], "relaxed_in": "r²SCAN", "starting_structure": "a guess, made by putting other elements into another crystal's structure, and relaxing or resizing it with learned potentials"}, "ground_state": {"method": "r²SCAN", "program": "our DFT code", "energy_above_hull_meV_per_atom": 57, "magnetic_order": "none"}, "notes_on_the_results": {"notes": ["Within 1.5 eV of the Fermi level the density of states, per eV and atom and averaged over about 0.1 eV, is highest (1.69) at −0.60 eV. It stays above half of that from −0.72 to −0.38 eV. Within 1.5 eV of the Fermi level it is lowest (0.39) at +1.15 eV."]}, "run_times": {"this_property": ["Our DFT code, r²SCAN single point with density of states (14 atoms, 8×8×8 k-mesh, 14×14×14 k-mesh for the density of states): 63 s on 16 vCPUs (AMD EPYC)."]}}